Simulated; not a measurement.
{"property": "segregation of a dopant, solute or vacancy to a planar fault", "host": "Si", "host_structure": "diamond-cubic", "fault": "coherent twin boundary on (1 1 1)", "guest": "Te on a site of Si, neutral", "series": ["Guests on sites of Si at the coherent twin boundary on (1 1 1) in diamond-cubic Si"], "definition": "A segregation energy is that of the cell with the guest at a site, less that with it at the reference, 8.2 Å from the fault's middle. A negative one means that the fault binds the guest. The record is for this charge alone, which needn't be the stable one.", "method": "r²SCAN in VASP 6.6.1, with plane waves and PAW, in a fixed periodic cell of 288 sites, in which the faults lie 19 Å apart and the guest 13.3 Å from its images. The learned potential PET-MAD, which knows no charge, relaxed 24 starts, with the guest or its neighbours pushed off each site. r²SCAN relaxed every atom, from each ideal site, and from six pushes of the guest or a neighbour, shaken and without symmetry. It took the PAW files Si and Te_GW, and our own optimiser moved the atoms. Any Bader charges are critic2's, on VASP's grid, and any moments are within the PAW spheres. The plane waves had a cutoff of 350 eV, with Gaussian smearing of 0.01 eV, and energies are taken to zero width. The k-mesh was 2×2×1, shifted off Γ. Each final structure was run with and without spin, unless it had closed shells and a gap of over 0.4 eV, and the lower state kept. HSE06 and PBEsol repeated the main sites as single points on r²SCAN's structures, at 350 and 350 eV. The structures were scaled by 0.999 for PBEsol, which brings the pure host to that functional's own volume. HSE06 began from r²SCAN's spin, at the one k-point (¼, ¼, ¼) and with a coarser grid for the orbitals, and its energies add r²SCAN's change from those to its own mesh and grid. There is no spin–orbit coupling, and no vibration or temperature. Neighbours are listed out to 2.87 Å, or to 1.22 times the nearest one's distance if that is more. The clean fault's and the perfect crystal's values are from smaller cells, with their own meshes and cutoffs.", "known_errors": "No segregation energy has been checked against a measurement. Wider or longer cells moved ten guests' energies by 0.003 eV (3%) on average, and at most by 0.019. A search with about three times the starts, and harder shakes, changed one of 32 cases drawn at random by over 0.01 eV: an interstitial H, by 0.08. None of those guests had a lone pair. Any checks and tests that are quoted were made in another program, our DFT code, on like cells. On 33 cases in semiconductors, the two programs' segregation energies differed on average by 0.005 eV (2%) in r²SCAN and 0.004 (2%) in HSE06, and at most by 0.04 of 1.5 eV.", "segregation_energy_on_the_site_nearest_the_fault's_middle_eV": {"r2SCAN": 0.008, "HSE06": 0.011, "PBEsol": 0.004}, "agreement": "A method is within 0.01 of zero, so the sign is unsure. They span 0.007, or 91% of their mean size.", "lowest_site_near_the_fault": {"height_ang": -1.97, "segregation_energy_eV": {"r2SCAN": -0.13, "HSE06": -0.142, "PBEsol": -0.108}}, "sites": [{"height_ang": -1.19, "segregation_energy_eV": {"r2SCAN": 0.008, "HSE06": 0.011, "PBEsol": 0.004}, "r2SCAN": {"without_the_guest": {"stacking": "hexagonal", "neighbours_ang": "3 Si at 2.356, 1 Si at 2.374"}, "neighbours_ang": "1 Si at 2.646, 3 Si at 2.659", "move_off_the_site_ang": 0.03, "bader_charge_e": -0.5, "gap_on_a_mesh_that_misses_the_band_edges_eV": 0.14}}, {"height_ang": -1.97, "segregation_energy_eV": {"r2SCAN": -0.13, "HSE06": -0.142, "PBEsol": -0.108}, "r2SCAN": {"without_the_guest": {"stacking": "cubic", "neighbours_ang": "4 Si at 2.356"}, "neighbours_ang": "1 Si at 2.646, 1 Si at 2.671, 2 Si at 2.678", "move_off_the_site_ang": 0.02, "bader_charge_e": -0.5, "gap_on_a_mesh_that_misses_the_band_edges_eV": 0.22}}, {"height_ang": -4.33, "segregation_energy_eV": {"r2SCAN": 0.056}, "r2SCAN": {"without_the_guest": {"stacking": "cubic", "neighbours_ang": "4 Si at 2.355"}, "neighbours_ang": "1 Si at 2.630, 2 Si at 2.665, 1 Si at 2.668", "move_off_the_site_ang": 0.03, "bader_charge_e": -0.5, "gap_on_a_mesh_that_misses_the_band_edges_eV": 0.15}}, {"height_ang": -5.11, "segregation_energy_eV": {"r2SCAN": 0.024}, "r2SCAN": {"without_the_guest": {"stacking": "cubic", "neighbours_ang": "4 Si at 2.355"}, "neighbours_ang": "1 Si at 2.651, 3 Si at 2.665", "move_off_the_site_ang": 0.01, "bader_charge_e": -0.5, "gap_on_a_mesh_that_misses_the_band_edges_eV": 0.15}}, {"height_ang": -7.47, "segregation_energy_eV": {"r2SCAN": 0.003}, "r2SCAN": {"without_the_guest": {"stacking": "cubic", "neighbours_ang": "4 Si at 2.355"}, "neighbours_ang": "1 Si at 2.649, 3 Si at 2.667", "move_off_the_site_ang": 0.01, "bader_charge_e": -0.5, "gap_on_a_mesh_that_misses_the_band_edges_eV": 0.18}}, {"height_ang": 8.25, "role": "the reference", "stands_at_eV": 0.0, "r2SCAN": {"without_the_guest": {"stacking": "cubic", "neighbours_ang": "4 Si at 2.355"}, "neighbours_ang": "1 Si at 2.651, 2 Si at 2.664, 1 Si at 2.669", "move_off_the_site_ang": 0.01, "bader_charge_e": -0.5, "gap_on_a_mesh_that_misses_the_band_edges_eV": 0.18}}], "change_in_the_fault's_energy_for_each_percent_of_those_sites_mJ_per_m2": {"about": "It's an estimate for dilute guests spread at random, with no segregation. One part sums the energies on the 8 atomic planes of Si nearest the fault, and is uncertain by about 0.5, from the reference alone. The other is from the fault's own stress, as each per cent changes the lattice by +0.178%, taken as alike along all axes.", "r2SCAN": 0.2, "its_parts": {"from_the_sites": -1.0, "from_the_lattice": 1.2}}, "relaxation_volume_at_the_reference_from_the_cell's_pressure_r2SCAN_ang3": 10.8, "clean_fault_r2SCAN": {"energy_mJ_per_m2": 19.0, "expansion_along_the_normal_ang": 0.017, "volume_for_each_site_ang3": 20.14}, "perfect_crystal_r2SCAN": {"space_group": "Fd-3m (227)", "unstrained_cell_to_which_the_indices_refer": {"a_ang": 5.44, "b_ang": 5.44, "c_ang": 5.44, "alpha": 90.0, "beta": 90.0, "gamma": 90.0}, "bulk_modulus_at_fixed_shape_and_sites_GPa": 98, "unstrained_gap_on_its_own_denser_mesh_eV": 0.78}, "structures_r2SCAN": {"about": "The atoms are those nearest the guest, in Å from it, with z along the fault's normal.", "cell_ang": [[11.54, -6.663, 0.0], [0.0, 13.325, 0.0], [0.0, 0.0, 37.723]], "at_a_height_of_-1.19_ang": ["Te 0.000 0.000 0.000", "Si 0.011 0.006 2.646", "Si 2.184 1.261 -0.839", "Si -2.172 1.275 -0.848", "Si 0.018 -2.522 -0.849", "Si 0.016 -2.235 -3.169", "Si -1.927 1.131 -3.169", "Si 1.953 1.127 -3.165", "Si -3.895 -0.010 0.037", "Si -1.956 -3.369 0.037", "Si -1.930 3.405 0.037", "Si 1.984 -3.375 0.037", "Si 0.012 -2.264 3.199", "Si -1.955 1.142 3.199", "Si 1.950 3.402 0.038", "Si 3.921 -0.013 0.038", "Si 1.979 1.142 3.200"], "at_the_reference": ["Te 0.000 0.000 0.000", "Si -0.003 -0.001 2.651", "Si 2.178 1.258 -0.873", "Si -2.178 1.265 -0.873", "Si 0.006 -2.522 -0.874", "Si -1.933 1.122 -3.187", "Si 0.005 -2.235 -3.187", "Si 1.942 1.121 -3.188", "Si -3.899 -0.017 0.023", "Si -1.965 -3.369 0.023", "Si 3.904 -0.018 0.023", "Si 1.936 3.391 0.023", "Si 1.963 -1.136 3.180", "Si 1.971 -3.372 0.023", "Si -0.002 2.268 3.180", "Si -1.935 3.394 0.024", "Si -1.967 -1.136 3.182"]}, "run_times": ["r²SCAN relaxation of the perfect crystal, in VASP (2 atoms): 40 s on 16 vCPUs (AMD EPYC).", "r²SCAN relaxation of a fault, with single points of it and of the perfect crystal, in VASP (24 atoms): 175 s on 32 vCPUs (Intel Xeon).", "a search of a guest's sites and forms on the learned potential PET-MAD (288 atoms): 120 s on 16 vCPUs (AMD EPYC).", "r²SCAN runs of the wide cell without a guest, in VASP, 2 runs (288 atoms): 1,018 to 2,987 s each on 32 vCPUs (AMD EPYC).", "r²SCAN relaxation and single point of a guest at one site, in VASP, 42 runs (288 atoms): 3,610 to 9,803 s each on 32 vCPUs (AMD EPYC, Intel Xeon).", "HSE06 single points on r²SCAN's structures, in VASP, 3 runs (288 atoms): 2,242 to 4,573 s each on 32 vCPUs (AMD EPYC, Intel Xeon).", "PBEsol search for the perfect crystal's volume, in VASP (2 atoms): 10 s on 16 vCPUs (Intel Xeon).", "PBEsol single points on r²SCAN's structures, in VASP, 3 runs (288 atoms): 1,968 to 2,147 s each on 32 vCPUs (AMD EPYC)."]}